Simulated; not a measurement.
{"material": "Fm-3m NdSe(100) on I-42d AgAlSe₂(101)", "family": "metals on semiconductors and insulators", "design": {"substrate": "AgAlSe2", "film": "NdSe", "fit": 1}, "method": "One abrupt interface between two stoichiometric slabs in vacuum, at 0 K, with the film strained to the substrate. Indices are on the axes of each space group's standard setting. Each crystal was relaxed beforehand in r²SCAN+rVV10 in VASP. The learned potential PET-MAD ranked its faces and endings, and with D3 chose the arrangement, and but for magnetic metals and some other magnets set the film's thinning and inner displacements and each slab's far face, which DFT holds as they are. r²SCAN+rVV10 in our DFT code (PAW, 480 eV, dipole correction) relaxed up to 6 Å on each side of the interface, and the same atoms of each slab alone, for up to three pairs of endings. The values are those of the pair with the highest work of separation less the cost of its two cuts, which is the potential's less what the bare slabs gain in DFT. Band edges are those of the unstrained bulk crystals in HSE06, plus any spin–orbit shift from r²SCAN in VASP, lined up by the atoms' potentials in each slab's middle, and followed to the interface along any field there.", "check_against_measurements": {"summary": "The barriers were compared with published measurements on 249 pairs, whatever face was measured and with a pair's two barriers related by its measured gap, and were 0.45 eV off for electrons and 0.53 for holes (root mean square), with the largest misses on wide gaps. Their differences between two substrates under one metal beat predicting none, though for electrons only narrowly without the gaps of over 5 eV, but those between two metals on one substrate didn't: they were 0.44 eV off against 0.38, though 70% of those measured at 0.2 eV or more had the right sign. The works were compared with those of 62 pairs, mostly from liquid drops on ceramics or glass and then raised by 28% (the median by which the solid metals' calculated surface energies exceed their liquids' measured surface tensions), and were 0.76 J/m² too high on average, most of all on nitrides, SiC and diamond, and their differences were worse than predicting none (1.04 against 0.54 J/m²). The dipole is unchecked. Where two metals' barriers were calculated to differ by 0.65 eV or more, the measured difference was typically a third of that, so a ranking of metals is the calculation's, and may not hold in real contacts. The 25 electron barriers that were calculated at 0.6 eV or less, with 1.5 eV or more for holes, were 0.5 eV too low on average. About a fifth of the library was added after this comparison: most of its magnets, ordered alloys and semimetals, every crystal of over 24 atoms, and those with Pr, Nd or a noble gas. Eleven electron barriers with those metals, seven of them Cr's, were then 0.77 eV off, or 0.43 without Cr on BN, which was 2.2 eV too low. Three more were stopped unfinished.", "properties": {"electron barrier": {"bar": "missed, with an error in a change of substrate of 0.63 eV, against a bar of 0.40 and 1.31 for predicting no change", "least_change_taken_as_resolved": "0.65 eV"}, "hole barrier": {"bar": "missed, with an error in a change of substrate of 0.80 eV, against a bar of 0.40 and 1.71 for predicting no change", "least_change_taken_as_resolved": "0.8 eV"}}, "failed": {"a barrier's change between two metals on one substrate": "an error of 0.44 eV, against a bar of 0.40 and 0.38 for predicting no change", "work of separation": "an error in a change of 1.04 J/m², against a bar of 0.45 and 0.54 for predicting no change"}}, "warnings": ["The 4f electrons of Nd are held in the core, as for a trivalent atom, by pslibrary's PAW files with an added f projector that was set by agreement with VASP.", "Nothing tests how far the two crystals would react in time, or whether this interface could be grown. Other faces, endings or oxygen contents can give very different values."], "caution": "Some of these results are doubtful; see the notes after them.", "substrate": {"formula": "AgAlSe2", "space_group": "I-42d", "lattice_lengths_A": [5.976, 5.976, 10.875], "face": "(101)", "cells_in_the_ending": 1, "outer_planes_before_relaxing": "Ag, Se at 0.7 Å, Ag at 1.3 Å, Se at 2.2 Å", "on_the_relaxed_bare_face": "each element's outermost atom lies at a depth of 0.0 Å for Se, 0.6 Å for Ag and 2.1 Å for Al", "hse06_gap_eV": 2.31, "r2scan_rvv10_gap_without_spin_orbit_coupling_eV": 1.78, "spin_orbit_coupling_included": true, "bare_ionisation_energy_eV": 6.17, "bare_electron_affinity_eV": 3.85}, "film": {"formula": "NdSe", "space_group": "Fm-3m", "lattice_lengths_A": [5.956, 5.956, 5.956], "face": "(100)", "cells_in_the_ending": 1, "outer_planes_before_relaxing": "NdSe, NdSe at 3.0 Å", "on_the_relaxed_bare_face": "each element's outermost atom lies at a depth of 0.0 Å for Se and 0.3 Å for Nd", "note": "The lattice lengths are the unstrained crystal's, and the bare levels the strained film's.", "bare_work_function_eV": 2.45}, "fit": "4 cells of NdSe(100) on 2 of AgAlSe₂(101), with [001] along [010], in 74.2 Å² and 96 atoms; the film is strained by +4.2% and +0.3% in the plane and −0.4% along its normal", "values": {"electron_barrier_eV": 0.58, "hole_barrier_eV": 1.73, "work_of_separation_J_per_m2": 1.02, "shortest_distance_across_A": 2.79, "interface_dipole_eV": -1.98}, "standard_errors": {"work_of_separation_J_per_m2": 0.03, "electron_barrier_eV": 0.03, "hole_barrier_eV": 0.03, "interface_dipole_eV": 0.14, "shortest_distance_across_A": 0.1}, "definitions": {"electron_barrier_eV": "The substrate's conduction edge less the Fermi level.", "hole_barrier_eV": "The Fermi level less the substrate's valence edge.", "work_of_separation_J_per_m2": "The energy to part the interface into two relaxed slabs, with the film still strained.", "shortest_distance_across_A": "The shortest distance between an atom of the substrate and one of the film.", "interface_dipole_eV": "How far joining raises the film's levels against the substrate's, from where a common vacuum level puts them.", "standard_errors": "Rough allowances for tied endings, a field in a slab, charge in r²SCAN's bands or a semimetal's gap on the k-mesh. They aren't statistical, and leave out the method's own error."}, "search": ["the learned potential PET-MAD, with D3's dispersion, relaxed 32 placings of 2 pairs of endings, and has a work of separation of 0.99 J/m² for this one", "AgAlSe₂ ends, before relaxing and in one cell of its face, in Ag, Se at 0.7 Å, Ag at 1.3 Å, Se at 2.2 Å", "NdSe ends, before relaxing and in one cell of its face, in NdSe, NdSe at 3.0 Å", "the potential has no spin, and was given La in place of Nd"], "other_endings": ["in the same DFT with AgAlSe₂ ending in Se, Al at 0.5 Å, Se at 1.1 Å, Al at 1.8 Å, which ranks 0.05 J/m² behind: electron barrier 0.64 eV, hole barrier 1.67 eV, dipole −2.27 eV and work of separation 0.97 J/m², with a bare ionisation energy of 6.39 eV for AgAlSe₂ and Nd–Se nearest across (its joined cell's furthest atom, of Nd, moved 0.78 Å)", "another pair of endings ties with the first, in this ranking or in the potential's alone, so its values could have come first"], "bonding": "shortest distance across 2.79 Å (Se–Ag, the film's atom first); contacts within 1.17 times their covalent radii and 0.7 Å of both atoms' shortest: Se–Ag 2.7 per nm² at 2.79–2.82 Å, Nd–Se 6.7 per nm² at 2.98–3.57 Å, Nd–Ag 10.8 per nm² at 3.11–3.50 Å", "structure": {"cell_A": [[5.976, 0.0, 0.0], [0.0, 12.409, 0.0], [0.0, 0.0, 44.8]], "symbols": "Se Al Se Al Se Ag Se Ag Se Al Se Al Se Ag Se Ag Se Al Se Al Se Ag Se Ag Se Al Se Al Se Ag Se Ag Se Al Se Al Se Ag Se Ag Se Al Se Al Se Ag Se Ag Se Al Se Al Se Ag Se Ag Se Al Se Al Se Ag Se Ag Nd Se Nd Se Nd Se Nd Se Nd Se Nd Se Nd Se Nd Se Nd Se Nd Se Nd Se Nd Se Nd Se Nd Se Nd Se Nd Se", "substrate_atoms": 64, "positions_from_the_learned_potential_A": [[1.58, 0.53, 6.75], [2.62, 2.25, 7.86], [1.66, 4.37, 7.58], [3.02, 6.14, 8.41], [4.63, 1.89, 9.0], [0.17, 3.98, 9.7], [4.26, 5.69, 10.43], [3.0, 1.4, 11.02], [1.49, 3.41, 11.92], [2.99, 5.21, 12.39], [4.7, 0.92, 13.04], [0.0, 2.83, 13.69], [4.48, 4.64, 14.16], [2.99, 0.45, 15.0], [1.28, 2.36, 15.66], [2.99, 4.27, 16.31], [4.48, 0.08, 17.16], [0.0, 1.89, 17.62], [4.7, 3.8, 18.28], [0.0, 5.71, 18.93], [1.49, 1.31, 19.4], [2.99, 3.33, 20.24], [1.28, 5.24, 20.9], [5.94, 0.97, 21.49], [4.54, 3.02, 22.34], [0.03, 4.83, 22.88], [1.69, 0.52, 23.43], [3.05, 2.38, 24.06], [1.62, 4.25, 24.65], [0.2, 11.49, 25.76], [4.4, 1.94, 26.0], [5.47, 4.49, 26.24], [4.57, 6.73, 6.75], [5.6, 8.46, 7.86], [4.64, 10.57, 7.58], [0.03, 12.35, 8.41], [1.64, 8.09, 9.0], [3.16, 10.18, 9.7], [1.27, 11.9, 10.43], [0.01, 7.61, 11.02], [4.48, 9.61, 11.92], [0.0, 11.42, 12.39], [1.71, 7.12, 13.04], [2.99, 9.04, 13.69], [1.49, 10.84, 14.16], [0.0, 6.65, 15.0], [4.26, 8.56, 15.66], [5.98, 10.47, 16.31], [1.49, 6.29, 17.16], [2.99, 8.09, 17.62], [1.71, 10.0, 18.28], [2.99, 11.91, 18.93], [4.48, 7.52, 19.4], [0.0, 9.53, 20.24], [4.26, 11.44, 20.9], [2.91, 7.23, 21.5], [1.43, 9.24, 22.4], [2.96, 11.01, 22.86], [4.65, 6.71, 23.43], [5.94, 8.56, 24.17], [4.2, 10.17, 24.8], [3.41, 6.14, 25.82], [1.25, 7.92, 26.06], [2.42, 0.24, 26.36], [5.73, 9.88, 37.75], [2.74, 9.88, 38.05], [2.74, 9.88, 34.89], [5.73, 9.88, 34.85], [5.68, 9.88, 31.84], [2.69, 9.87, 31.73], [2.53, 9.87, 27.91], [5.53, 9.89, 28.84], [5.73, 3.68, 37.75], [2.74, 3.68, 38.05], [2.74, 3.68, 34.89], [5.73, 3.68, 34.85], [5.77, 3.69, 31.89], [2.79, 3.68, 31.72], [2.92, 3.72, 28.11], [5.92, 3.64, 28.91], [2.74, 0.58, 37.75], [5.73, 0.58, 38.05], [5.73, 0.58, 34.89], [2.74, 0.57, 34.85], [2.74, 0.56, 31.93], [5.73, 0.57, 31.74], [5.74, 0.57, 28.52], [2.77, 0.65, 29.04], [2.74, 6.78, 37.75], [5.73, 6.78, 38.05], [5.73, 6.78, 34.89], [2.74, 6.78, 34.85], [2.73, 6.78, 31.88], [5.72, 6.78, 31.72], [5.67, 6.8, 28.45], [2.7, 6.77, 28.94]], "relaxed_positions_A": [[1.58, 0.53, 6.75], [2.62, 2.25, 7.86], [1.66, 4.37, 7.58], [3.02, 6.14, 8.41], [4.63, 1.89, 9.0], [0.17, 3.98, 9.7], [4.26, 5.69, 10.43], [3.0, 1.4, 11.02], [1.49, 3.41, 11.92], [2.99, 5.21, 12.39], [4.7, 0.92, 13.04], [0.0, 2.83, 13.69], [4.48, 4.64, 14.16], [2.99, 0.45, 15.0], [1.28, 2.36, 15.66], [2.99, 4.27, 16.31], [4.48, 0.08, 17.16], [0.0, 1.89, 17.62], [4.7, 3.8, 18.28], [0.0, 5.71, 18.93], [1.49, 1.31, 19.4], [2.99, 3.33, 20.24], [1.28, 5.24, 20.9], [5.93, 0.97, 21.51], [4.53, 3.03, 22.34], [0.03, 4.84, 22.89], [1.7, 0.55, 23.46], [3.05, 2.42, 24.09], [1.62, 4.29, 24.65], [0.16, 11.38, 25.85], [4.34, 1.96, 26.06], [5.47, 4.5, 26.25], [4.57, 6.73, 6.75], [5.6, 8.46, 7.86], [4.64, 10.57, 7.58], [0.03, 12.35, 8.41], [1.64, 8.09, 9.0], [3.16, 10.18, 9.7], [1.27, 11.9, 10.43], [0.01, 7.61, 11.02], [4.48, 9.61, 11.92], [0.0, 11.42, 12.39], [1.71, 7.12, 13.04], [2.99, 9.04, 13.69], [1.49, 10.84, 14.16], [0.0, 6.65, 15.0], [4.26, 8.56, 15.66], [5.98, 10.47, 16.31], [1.49, 6.29, 17.16], [2.99, 8.09, 17.62], [1.71, 10.0, 18.28], [2.99, 11.91, 18.93], [4.48, 7.52, 19.4], [0.0, 9.53, 20.24], [4.26, 11.44, 20.9], [2.89, 7.24, 21.53], [1.4, 9.25, 22.43], [2.96, 11.02, 22.88], [4.63, 6.71, 23.46], [5.92, 8.56, 24.21], [4.15, 10.14, 24.83], [3.4, 6.11, 25.9], [1.24, 7.93, 26.1], [2.41, 0.14, 26.28], [5.75, 9.87, 37.59], [2.76, 9.87, 37.89], [2.76, 9.87, 34.73], [5.75, 9.86, 34.69], [5.69, 9.88, 31.78], [2.71, 9.88, 31.62], [2.48, 9.88, 27.98], [5.53, 9.9, 28.83], [5.75, 3.66, 37.59], [2.76, 3.66, 37.89], [2.76, 3.66, 34.73], [5.75, 3.66, 34.69], [5.8, 3.69, 31.81], [2.82, 3.68, 31.6], [3.04, 3.72, 28.23], [6.0, 3.66, 28.89], [2.76, 0.56, 37.59], [5.75, 0.56, 37.89], [5.75, 0.56, 34.73], [2.76, 0.56, 34.69], [2.75, 0.55, 31.85], [5.74, 0.57, 31.64], [5.77, 0.6, 28.47], [2.79, 0.61, 29.01], [2.76, 6.77, 37.59], [5.75, 6.77, 37.89], [5.75, 6.76, 34.73], [2.76, 6.76, 34.69], [2.77, 6.79, 31.81], [5.75, 6.78, 31.63], [5.73, 6.79, 28.42], [2.76, 6.81, 28.92]], "largest_force_eV_per_A": 0.028}, "notes_on_the_results": {"known_limit": "Against measurements of liquid metals on crystals with a gap, this method's works of separation did worse than predicting no change. They are those of ideal, clean faces, and can be many times the measured ones, above all on diamond, SiC and nitrides. Our DFT code often warns that a k-mesh, which is shifted off Γ, lacks the crystal's symmetry. For 107 bulk crystals with that warning, the HSE06 gaps were within 0.1 eV of VASP's. Its effect on the slabs is untested. ", "warnings": ["The joined cell has rearranged, moving an atom of Ag in AgAlSe₂ by 2.6 Å, and another search could end elsewhere."]}, "run_times": ["structure search with the learned potential PET-MAD and D3 (96 atoms): 193 s on 16 vCPUs (Intel Xeon).", "r²SCAN+rVV10 potentials and edges of a bulk crystal in our DFT code (8 atoms): 6 s on 16 vCPUs (AMD EPYC).", "HSE06 band edges of a bulk crystal in our DFT code (8 atoms): 9 s on 16 vCPUs (AMD EPYC).", "r²SCAN+rVV10 relaxation of a slab in our DFT code, 5 runs (32 to 96 atoms): 58 to 601 s each on 16 vCPUs (AMD EPYC, Intel Xeon).", "r²SCAN+rVV10 single point of a slab in our DFT code, 5 runs (32 to 96 atoms): 46 to 405 s each on 16 vCPUs (AMD EPYC, Intel Xeon)."]}